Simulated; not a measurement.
{"formula": "Sr4Hf3SnO12", "space_group": "P-1", "property": "band gap", "method": {"name": "HSE06, without phonons or spin–orbit coupling, but for the values that name the coupling", "program": "dft"}, "notes": ["Whether the gap is direct is left open, since the calculated cell is nearly 2 copies of a smaller one, whose bands it folds together.", "The change that spin–orbit coupling makes to the gap is from HSE06 made self-consistent with it."], "structure": {"cell": {"a": 5.757, "b": 5.779, "c": 8.146, "alpha": 90.03, "beta": 90.02, "gamma": 90.03}, "sites": [["Sr", "2i", 0.0061, 0.5249, 0.2511], ["Sr", "2i", 0.4955, 0.0256, 0.2514], ["Hf", "1a", 0, 0, 0], ["Hf", "1b", 0, 0, 0.5], ["Hf", "1e", 0.5, 0.5, 0], ["Sn", "1h", 0.5, 0.5, 0.5], ["O", "2i", 0.0668, 0.0145, 0.7498], ["O", "2i", 0.215, 0.285, 0.035], ["O", "2i", 0.2227, 0.2787, 0.4638], ["O", "2i", 0.2792, 0.7775, 0.4647], ["O", "2i", 0.2851, 0.7848, 0.0346], ["O", "2i", 0.4323, 0.5134, 0.749]], "relaxed_in": "r²SCAN", "starting_structure": "a guess, made by putting other elements into another crystal's structure, and relaxing or resizing it with learned potentials"}, "values": {"band_gap_eV": 5.93, "gap_type": null, "least_direct_gap_eV": null, "band_gap_with_spin_orbit_eV": 5.93}, "ground_state": {"method": "r²SCAN", "program": "dft", "energy_above_hull_meV_per_atom": 0, "band_gap_eV": 4.94, "band_gap_with_spin_orbit_eV": 4.93, "magnetic_order": "none"}, "notes_on_the_results": {"on_the_method": {"known_error": "In our tests on crystals other than halides to which it gave 4 to 6 eV, HSE06 missed 14 measured band gaps by 0.4 eV on average, nearly always too narrow, and 28 edges of absorption by as much, either way."}}, "run_times": {"this_property": ["HSE06 single point with band energies, 2 runs (20 atoms): 24 s (18 k-points, bands at 2 k-points) and 35 s (24 k-points, bands at 5 k-points) on 16 vCPUs (AMD EPYC).", "HSE06+SOC single point with band energies (20 atoms, 18 k-points, bands at 2 k-points): 2.5 min on 32 vCPUs (AMD EPYC).", "Together these used 97 vCPU-minutes."]}}